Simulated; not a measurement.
{"property": "local vibrational modes of a defect", "host": "3C-SiC", "formula": "SiC", "defect": "O on a site of C paired with P on a site of Si", "symbol": "O_C–P_Si", "charge": "+1", "space_group_of_the_host": "F-43m", "series": ["Local modes of O on a site of C paired with another defect, in 3C-SiC", "Local modes of O_C–P_Si in 3C-SiC, by charge", "Local modes of O_C–P_Si(+1) across hosts"], "method": "Every value is calculated by DFT, and not measured, in the plane-wave PAW program VASP 6.6.1, and is in the meta-GGA r²SCAN unless it's under another method's name. The cell has 90 sites, on the lattice of r²SCAN in our DFT code, with one mean-value k-point, a cutoff of 500 eV and the PAW files C_GW_new, O_GW_new, P_GW and Si. Its charge has a uniform background, and its forces no correction for that. Each run began with a rough one in PBEsol, from neutral atoms, whose mismatch in charge can set off a BRMIX warning there. The form and spin that it starts from were the lowest at this charge in HSE06, in a search of many sites, shapes and spins in our DFT code, on an earlier build, in which this charge is stable for some Fermi levels. That leaves out states whose carrier spreads into the host's bands. Such a search misses a lower form in about 4% of cases. r²SCAN relaxed that start, and moved each light atom (O#1 and P#2) by ±0.02 Å along three axes. The other force constants began as the perfect supercell's in r²SCAN, with guessed springs for new bonds. Those that a local mode needs were then calculated, by further moves along it, until at least 95% of it lay along calculated moves. That analysis is by our own code. To compare methods, the screened hybrid HSE06 and the GGAs PBEsol and RPBE were each set to relax the defect in that cell, and to move one light atom there along its stiffest axis. All keep that one lattice. Each method's own would change its values. There is no dispersion term, spin–orbit coupling, temperature or zero-point expansion of the lattice.", "lab_check": "For modes of heavier atoms, r²SCAN passed a check against 45 measured lines in semiconductors, with none in an oxide. It found no mode for one. Its harmonic values of the rest were 2.0% off on average and 9% at worst, and its changes between defects in one host were 8% off, with the right sign in 269 of the 270 that were over 3%. HSE06 was about 2% off, and PBEsol and RPBE 3 to 4% too low. Over both H and heavier atoms, 45 isotope shifts were 4.6% off. Most of the measured lines were read in abstracts, reviews and tables, and no mode in a gap of the host's bands was among them.", "known_error": "In 95 defects in oxides, nitrides and other crystals with wide gaps, a cell of about twice this size changed local modes by 0.5% on average and 2.6% at most, but for one that relaxed otherwise. A 2×2×2 k-mesh changed those of about 120 defects by 0.2% on average and 3% at most. Harder PAW files at 950 eV changed 115 defects' modes by 0.5% on average and 7% at most. Moving every atom changed three defects' by at most 0.2%. A mode near a band's edge can count as local in one cell and not in another, and one can be missed if it's weakly localised, above all in a gap, or if it lies mostly on a displaced neighbour. Under 1,000 cm⁻¹ HSE06's values, which come from its forces, are now and then rough. ", "definitions": "A local mode here lies outside the perfect crystal's phonon bands (over 1% above their top, or in a gap and 2.5% clear of them), and has at least 30% of its kinetic energy on the light atoms and their neighbours. The defect's other atoms may have modes of their own, which are given apart, and only where they were calculated and lie over 2% above the bands. The point group is that of the atoms within about 3 Å of the defect, to 0.05 Å. Modes that it makes degenerate are given as one, at their mean, since the cell's shape and its k-points can split them, and can lower the point group too. Wavenumbers are harmonic unless they're called anharmonic, and are for each element's commonest isotope. Whether a mode shows in infrared absorption or Raman scattering isn't calculated. A light atom's force constants and own wavenumbers are with every other atom held, along its three principal axes, and aren't lines of a spectrum. Its quartiles are those of the wavenumbers among which its kinetic energy along that axis is shared once all atoms move. Inside the host's bands these are rough, since they rest mostly on the perfect crystal's force constants, and are no sharp lines. A small v is a vacancy.", "structure_in_r²SCAN": {"shape": "One O lies 0.59 Å from a 4-fold site of C, with 3 Si at 1.81 to 1.82 Å. One P lies on a 4-fold site of Si, with 3 C at 1.84 to 1.85 Å. Those two atoms are 2.64 Å apart.", "point_group": "C3v", "atoms_Å": {"O#1": "0.000 0.000 0.000", "P#2": "-1.543 -1.525 -1.511", "Si#3": "0.815 0.819 -1.390", "Si#4": "0.812 -1.397 0.821", "Si#5": "-1.404 0.813 0.818", "C#6": "-2.570 -2.558 -0.386", "C#7": "-2.563 -0.393 -2.548", "C#8": "-0.403 -2.549 -2.543"}, "largest_force_left_eV/Å": 0.004}, "electrons_in_r²SCAN": {"net_spin_μB": 0, "least_gap_within_one_spin_at_the_k_point_eV": 1.62, "energies_of_other_net_spins_above_it_unrelaxed_eV": {"2 μB": 1.65}}, "top_of_the_host's_phonon_bands_in_r²SCAN": "965 cm⁻¹, from the force constants of a perfect cell of 216 sites. Those lack the long-range field of the longest longitudinal optical waves, which may lie higher, or in a gap. Without that field a gap among the optical bands can also close, and a mode in it then isn't listed.", "local_modes": "In r²SCAN none was found about O#1 and P#2, whose motion is shared among the host's own modes, or only weakly localised.", "light_atoms_in_r²SCAN": [{"atom": "O#1", "neighbours_Å": {"Si#3": 1.807, "Si#4": 1.812, "Si#5": 1.817}, "principal_axes": [{"axis": "0.25 0.59 -0.77", "force_constant_eV/Å²": 15.6, "own_wavenumber_cm⁻¹": 514, "quartiles_cm⁻¹": [440, 520, 560]}, {"axis": "0.81 -0.57 -0.17", "force_constant_eV/Å²": 14.9, "own_wavenumber_cm⁻¹": 504, "quartiles_cm⁻¹": [420, 510, 560]}, {"axis": "-0.53 -0.58 -0.62", "force_constant_eV/Å²": 11.6, "own_wavenumber_cm⁻¹": 445, "quartiles_cm⁻¹": [340, 480, 480]}]}, {"atom": "P#2", "neighbours_Å": {"C#6": 1.841, "C#7": 1.843, "C#8": 1.847}, "principal_axes": [{"axis": "0.22 0.59 -0.78", "force_constant_eV/Å²": 23.0, "own_wavenumber_cm⁻¹": 449, "quartiles_cm⁻¹": [240, 350, 510]}, {"axis": "0.80 -0.56 -0.20", "force_constant_eV/Å²": 22.4, "own_wavenumber_cm⁻¹": 443, "quartiles_cm⁻¹": [240, 340, 520]}, {"axis": "-0.55 -0.58 -0.60", "force_constant_eV/Å²": 15.2, "own_wavenumber_cm⁻¹": 366, "quartiles_cm⁻¹": [260, 290, 470]}]}], "own_wavenumber_of_O#1_along_its_stiffest_axis": {"by_method_cm⁻¹": {"r²SCAN": 514, "HSE06": 522, "PBEsol": 502, "RPBE": 502}, "methods'_range_as_%_of_their_mean": 3.9}, "bonds_by_method_Å": {"mean from O#1 to Si#3, Si#4 and Si#5": {"r²SCAN": 1.812, "HSE06": 1.809, "PBEsol": 1.819, "RPBE": 1.823}, "mean from P#2 to C#6, C#7 and C#8": {"r²SCAN": 1.844, "HSE06": 1.843, "PBEsol": 1.835, "RPBE": 1.841}}, "host_crystal": {"primitive_cell_Å": ["2.1783 -2.1783 0.0000", "-2.1783 0.0000 -2.1783", "2.1783 2.1783 0.0000"], "supercell_matrices": {"90 sites": [[1, 2, 4], [-1, 3, 1], [-4, -3, -2]]}}, "run_times": ["r²SCAN relaxation, force constants and local modes, in VASP, in the small cell (90 atoms): 1,435 s on 16 vCPUs (Intel Xeon).", "HSE06 relaxation and displacements, in VASP, in the small cell (90 atoms): 728 s on 16 vCPUs (Intel Xeon).", "PBEsol relaxation and displacements, in VASP, in the small cell (90 atoms): 222 s on 16 vCPUs (Intel Xeon).", "RPBE relaxation and displacements, in VASP, in the small cell (90 atoms): 185 s on 16 vCPUs (AMD EPYC).", "r²SCAN single point at another spin, in VASP, in the small cell (90 atoms): 98 s on 16 vCPUs (Intel Xeon)."]}